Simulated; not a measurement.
{"material": "P2/c YTaO₄(11-1) on P2₁/c HfO₂(11-1)", "family": "junctions of semiconductors and insulators", "design": {"substrate": "HfO2", "film": "YTaO4", "fit": 1}, "method": "One abrupt interface between two stoichiometric slabs in vacuum, at 0 K, with the film strained to the substrate. Indices are on the axes of each space group's standard setting. Each crystal was relaxed beforehand in r²SCAN+rVV10 in VASP. The learned potential PET-MAD ranked its faces and endings, and with D3 chose the arrangement, and but for magnetic metals and some other magnets set the film's thinning and inner displacements and each slab's far face, which DFT holds as they are. r²SCAN+rVV10 in our DFT code (PAW, 480 eV, dipole correction) relaxed up to 6 Å on each side of the interface, and the same atoms of each slab alone, for up to three pairs of endings. The values are those of the pair with the highest work of separation less the cost of its two cuts, which is the potential's less what the bare slabs gain in DFT. Band edges are those of the unstrained bulk crystals in HSE06, plus any spin–orbit shift from r²SCAN in VASP, lined up by the atoms' potentials in each slab's middle, and followed to the interface along any field there.", "check_against_measurements": {"summary": "The valence offsets were compared with published measurements on 103 pairs, whatever face was measured, and the conduction offsets on 40, many of them derived from measured gaps. They were 0.91 and 0.93 eV off (root mean square). Half of the valence offsets were within 0.38 eV, but 19 missed by over 1 eV, and the worst by 3.9 eV. Sorted afterwards, those with a face that is said to be made neutral by a partly filled plane, or with a warning of a field, did no better than predicting no change, and those with a gap of over 6 eV were about 1.2 eV off. The work and the dipole are unchecked. About a fifth of the library was added after this comparison: most of its magnets, ordered alloys and semimetals, every crystal of over 24 atoms, and those with Pr, Nd or a noble gas.", "properties": {"valence offset": {"bar": "missed, with a mean error in a change of 0.92 eV, against a bar of 0.35 and 1.76 for predicting no change", "least_change_taken_as_resolved": "0.95 eV"}, "conduction offset": {"bar": "missed, with a mean error in a change of 0.70 eV, against a bar of 0.35 and 1.42 for predicting no change", "least_change_taken_as_resolved": "0.95 eV"}}}, "warnings": ["Nothing tests how far the two crystals would react in time, or whether this interface could be grown. Other faces, endings or oxygen contents can give very different values."], "substrate": {"formula": "HfO2", "space_group": "P2_1/c", "lattice_lengths_A": [5.093, 5.17, 5.267], "face": "(11-1)", "cells_in_the_ending": 1, "outer_planes_before_relaxing": "O, O₂ at 0.5 Å, Hf₂O at 1.0 Å, Hf₂O at 1.4 Å", "on_the_relaxed_bare_face": "each element's outermost atom lies at a depth of 0.0 Å for O and 0.9 Å for Hf", "hse06_gap_eV": 5.67, "r2scan_rvv10_gap_without_spin_orbit_coupling_eV": 4.57, "spin_orbit_coupling_included": true, "bare_ionisation_energy_eV": 7.94, "bare_electron_affinity_eV": 2.28}, "film": {"formula": "YTaO4", "space_group": "P2/c", "lattice_lengths_A": [5.108, 5.432, 5.293], "face": "(11-1)", "cells_in_the_ending": 1, "outer_planes_before_relaxing": "O₃, Y₂TaO at 1.0 Å, TaO at 1.3 Å, O₃ at 2.0 Å", "on_the_relaxed_bare_face": "each element's outermost atom lies at a depth of 0.0 Å for O, 1.1 Å for Ta and 1.1 Å for Y", "note": "The lattice lengths are the unstrained crystal's, and the bare levels the strained film's.", "hse06_gap_eV": 5.63, "r2scan_rvv10_gap_without_spin_orbit_coupling_eV": 4.56, "spin_orbit_coupling_included": true, "bare_ionisation_energy_eV": 8.27, "bare_electron_affinity_eV": 2.64}, "fit": "1 cell of YTaO₄(11-1) on 1 of HfO₂(11-1), with [101] along [101], in 43.6 Å² and 144 atoms; the film is strained by −2.5% and −3.2% in the plane and +2.7% along its normal", "values": {"valence_offset_eV": -0.44, "conduction_offset_eV": -0.48, "work_of_separation_J_per_m2": 2.12, "shortest_distance_across_A": 1.93, "interface_dipole_eV": -0.11, "alignment": "staggered (type II), with the lower conduction edge in YTaO₄ and the higher valence edge in HfO₂"}, "standard_errors": {}, "definitions": {"valence_offset_eV": "The film's valence edge less the substrate's.", "conduction_offset_eV": "The film's conduction edge less the substrate's.", "work_of_separation_J_per_m2": "The energy to part the interface into two relaxed slabs, with the film still strained.", "shortest_distance_across_A": "The shortest distance between an atom of the substrate and one of the film.", "interface_dipole_eV": "How far joining raises the film's levels against the substrate's, from where a common vacuum level puts them."}, "search": ["the learned potential PET-MAD, with D3's dispersion, relaxed 32 placings, and has a work of separation of 2.11 J/m² for this one", "HfO₂ ends, before relaxing and in one cell of its face, in O, O₂ at 0.5 Å, Hf₂O at 1.0 Å, Hf₂O at 1.4 Å", "YTaO₄ ends, before relaxing and in one cell of its face, in O₃, Y₂TaO at 1.0 Å, TaO at 1.3 Å, O₃ at 2.0 Å"], "other_endings": [], "bonding": "shortest distance across 1.93 Å (Ta–O, the film's atom first); contacts within 1.17 times their covalent radii and 0.7 Å of both atoms' shortest: Ta–O 2.3 per nm² at 1.93 Å, O–Hf 6.9 per nm² at 2.05–2.48 Å, Y–O 4.6 per nm² at 2.41–2.49 Å", "structure": {"cell_A": [[6.701, 0.0, 0.0], [3.217, 6.506, 0.0], [0.0, 0.0, 51.2]], "symbols": "O O O Hf O Hf Hf O Hf O O O O O O Hf O Hf Hf O Hf O O O O O O Hf O Hf Hf O Hf O O O O O O Hf O Hf Hf O Hf O O O O O O Hf O Hf Hf O Hf O O O O O O Hf O Hf Hf O Hf O O O O O O O Ta Y Y Ta O O O O O O O O Ta Y Y Ta O O O O O O O O Ta Y Y Ta O O O O O O O O Ta Y Y Ta O O O O O O O O Ta Y Y Ta O O O O O O O O Ta Y Y Ta O O O O", "substrate_atoms": 72, "positions_from_the_learned_potential_A": [[4.36, 2.14, 6.85], [1.39, 1.3, 7.3], [6.09, 4.48, 7.39], [6.1, 2.25, 7.74], [5.95, 0.16, 7.8], [4.46, 5.87, 8.02], [7.86, 5.16, 8.31], [3.08, 4.29, 7.96], [2.99, 2.24, 8.28], [3.2, 0.11, 8.8], [7.71, 3.19, 9.01], [4.91, 2.4, 9.34], [4.22, 6.13, 9.98], [8.16, 5.44, 10.36], [2.74, 2.02, 10.58], [6.17, 6.36, 10.9], [5.99, 4.32, 11.06], [7.93, 3.39, 11.14], [4.69, 2.76, 11.33], [6.63, 1.84, 11.45], [9.64, 6.34, 11.61], [3.19, 4.17, 11.91], [4.45, 0.74, 12.12], [4.88, 6.46, 12.49], [7.72, 3.81, 13.16], [4.93, 3.02, 13.53], [9.41, 6.12, 13.74], [2.96, 3.93, 14.05], [2.76, 1.91, 14.19], [4.7, 1.02, 14.31], [1.47, 0.35, 14.48], [6.62, 5.97, 14.6], [6.43, 3.94, 14.74], [6.67, 1.76, 15.05], [4.45, 4.85, 15.26], [8.36, 4.06, 15.63], [4.5, 1.42, 16.3], [1.71, 0.63, 16.67], [6.19, 3.72, 16.87], [6.44, 1.54, 17.18], [9.46, 6.02, 17.32], [4.7, 5.13, 17.44], [8.17, 4.46, 17.62], [3.4, 3.57, 17.74], [3.21, 1.55, 17.88], [6.67, 5.87, 18.19], [1.23, 2.46, 18.39], [5.15, 1.66, 18.76], [4.5, 5.53, 19.43], [8.41, 4.72, 19.82], [2.98, 1.33, 20.01], [6.43, 5.65, 20.34], [6.25, 3.64, 20.56], [1.48, 2.72, 20.59], [4.95, 2.04, 20.76], [6.86, 1.17, 20.8], [3.19, 5.66, 21.02], [3.47, 3.46, 21.36], [4.7, 0.06, 21.56], [5.12, 5.9, 21.9], [8.03, 2.94, 22.61], [5.18, 2.25, 22.97], [2.96, 5.39, 23.11], [3.25, 3.21, 23.49], [3.06, 1.21, 23.88], [4.98, 0.26, 23.8], [4.93, 6.13, 23.91], [6.85, 5.24, 23.84], [6.67, 3.22, 24.12], [6.91, 0.95, 24.51], [4.74, 4.17, 24.63], [1.89, 3.73, 24.97], [1.93, 3.52, 44.35], [5.56, 3.92, 44.02], [4.08, 6.28, 44.12], [3.6, 0.21, 43.68], [7.26, 2.88, 43.25], [8.84, 5.85, 43.22], [3.83, 2.45, 43.18], [5.41, 5.58, 43.1], [5.87, 1.55, 43.21], [1.82, 1.94, 42.24], [7.2, 4.45, 42.18], [3.73, 4.51, 42.13], [5.38, 6.02, 41.1], [8.8, 6.22, 40.91], [4.17, 2.03, 40.91], [6.79, 2.5, 40.22], [3.74, 5.02, 40.19], [2.12, 1.58, 40.02], [7.07, 4.73, 39.91], [5.46, 1.31, 39.78], [2.4, 3.82, 39.74], [5.04, 4.27, 39.09], [0.41, 0.14, 39.05], [3.79, 0.27, 38.89], [5.39, 1.77, 37.82], [2.07, 1.9, 37.66], [7.36, 4.28, 37.62], [3.31, 4.71, 36.97], [3.74, 0.73, 36.93], [5.33, 3.81, 36.77], [0.36, 0.42, 36.69], [1.96, 3.5, 36.53], [5.6, 6.04, 36.5], [8.25, 6.46, 35.85], [3.63, 2.34, 35.81], [7.01, 2.47, 35.65], [8.6, 3.96, 34.58], [5.28, 4.1, 34.42], [3.87, 6.47, 34.38], [3.31, 0.4, 33.73], [6.95, 2.93, 33.69], [8.55, 6.01, 33.53], [3.58, 2.62, 33.45], [5.17, 5.7, 33.29], [5.6, 1.73, 33.26], [1.55, 2.15, 32.61], [6.84, 4.53, 32.57], [3.52, 4.66, 32.41], [5.12, 6.16, 31.34], [8.47, 6.3, 31.17], [3.87, 2.21, 31.14], [6.51, 2.65, 30.5], [3.46, 5.14, 30.45], [1.84, 1.73, 30.31], [6.8, 4.88, 30.19], [5.19, 1.43, 30.07], [2.12, 3.95, 29.94], [4.77, 4.39, 29.36], [0.17, 0.25, 29.38], [3.44, 0.46, 29.17], [5.17, 1.82, 28.15], [1.69, 2.0, 27.94], [7.12, 4.74, 27.86], [3.01, 5.02, 27.19], [3.46, 0.85, 27.22], [5.04, 4.08, 27.11], [6.75, 0.72, 26.92], [8.42, 3.68, 26.89], [5.3, 6.33, 26.34], [4.75, 0.28, 25.94], [3.48, 2.57, 26.46], [6.63, 2.91, 26.14]], "relaxed_positions_A": [[4.36, 2.14, 6.85], [1.39, 1.3, 7.3], [6.09, 4.48, 7.39], [6.1, 2.25, 7.74], [5.95, 0.16, 7.8], [4.46, 5.87, 8.02], [7.86, 5.16, 8.31], [3.08, 4.29, 7.96], [2.99, 2.24, 8.28], [3.2, 0.11, 8.8], [7.71, 3.19, 9.01], [4.91, 2.4, 9.34], [4.22, 6.13, 9.98], [8.16, 5.44, 10.36], [2.74, 2.02, 10.58], [6.17, 6.36, 10.9], [5.99, 4.32, 11.06], [7.93, 3.39, 11.14], [4.69, 2.76, 11.33], [6.63, 1.84, 11.45], [9.64, 6.34, 11.61], [3.19, 4.17, 11.91], [4.45, 0.74, 12.12], [4.88, 6.46, 12.49], [7.72, 3.81, 13.16], [4.93, 3.02, 13.53], [9.41, 6.12, 13.74], [2.96, 3.93, 14.05], [2.76, 1.91, 14.19], [4.7, 1.02, 14.31], [1.47, 0.35, 14.48], [6.62, 5.97, 14.6], [6.43, 3.94, 14.74], [6.67, 1.76, 15.05], [4.45, 4.85, 15.26], [8.36, 4.06, 15.63], [4.5, 1.42, 16.3], [1.71, 0.63, 16.67], [6.19, 3.72, 16.87], [6.44, 1.54, 17.18], [9.46, 6.02, 17.32], [4.7, 5.13, 17.44], [8.17, 4.46, 17.62], [3.4, 3.57, 17.74], [3.21, 1.55, 17.88], [6.67, 5.87, 18.19], [1.23, 2.46, 18.39], [5.15, 1.66, 18.76], [4.5, 5.53, 19.43], [8.41, 4.73, 19.82], [2.98, 1.33, 20.01], [6.43, 5.65, 20.33], [6.24, 3.64, 20.55], [1.48, 2.72, 20.59], [4.95, 2.05, 20.76], [6.87, 1.17, 20.82], [3.2, 5.67, 21.02], [3.47, 3.46, 21.35], [4.71, 0.06, 21.55], [5.12, 5.89, 21.9], [8.03, 2.96, 22.6], [5.19, 2.26, 22.96], [2.97, 5.4, 23.1], [3.25, 3.22, 23.48], [3.06, 1.22, 23.86], [4.98, 0.27, 23.79], [4.94, 6.14, 23.9], [6.86, 5.25, 23.85], [6.67, 3.24, 24.11], [6.91, 0.95, 24.51], [4.75, 4.18, 24.62], [1.89, 3.74, 24.96], [1.94, 3.51, 44.34], [5.57, 3.92, 44.02], [4.09, 6.27, 44.12], [3.61, 0.21, 43.67], [7.27, 2.88, 43.24], [8.84, 5.85, 43.21], [3.83, 2.45, 43.17], [5.41, 5.58, 43.1], [5.88, 1.55, 43.21], [1.82, 1.93, 42.23], [7.2, 4.44, 42.17], [3.74, 4.51, 42.12], [5.38, 6.01, 41.09], [8.81, 6.22, 40.9], [4.17, 2.03, 40.9], [6.79, 2.5, 40.22], [3.75, 5.02, 40.19], [2.13, 1.57, 40.01], [7.07, 4.73, 39.9], [5.46, 1.31, 39.77], [2.41, 3.82, 39.73], [5.04, 4.26, 39.08], [0.42, 0.14, 39.04], [3.8, 0.27, 38.88], [5.39, 1.77, 37.81], [2.07, 1.9, 37.65], [7.36, 4.28, 37.61], [3.31, 4.7, 36.96], [3.74, 0.73, 36.93], [5.34, 3.81, 36.77], [0.37, 0.42, 36.68], [1.96, 3.5, 36.53], [5.61, 6.03, 36.49], [8.26, 6.46, 35.84], [3.63, 2.33, 35.8], [7.01, 2.46, 35.64], [8.61, 3.96, 34.57], [5.29, 4.09, 34.41], [3.88, 6.47, 34.37], [3.31, 0.39, 33.72], [6.96, 2.92, 33.69], [8.55, 6.0, 33.53], [3.59, 2.62, 33.44], [5.18, 5.7, 33.28], [5.61, 1.72, 33.25], [1.56, 2.15, 32.6], [6.85, 4.53, 32.56], [3.53, 4.66, 32.4], [5.13, 6.16, 31.33], [8.48, 6.3, 31.17], [3.88, 2.21, 31.14], [6.52, 2.64, 30.49], [3.47, 5.15, 30.45], [1.84, 1.73, 30.31], [6.81, 4.88, 30.18], [5.19, 1.43, 30.06], [2.13, 3.96, 29.93], [4.78, 4.39, 29.35], [0.17, 0.26, 29.36], [3.45, 0.46, 29.16], [5.17, 1.84, 28.14], [1.71, 2.01, 27.94], [7.12, 4.73, 27.86], [3.01, 5.02, 27.18], [3.46, 0.87, 27.21], [5.04, 4.09, 27.1], [6.76, 0.72, 26.9], [8.42, 3.68, 26.88], [5.31, 6.34, 26.34], [4.76, 0.29, 25.93], [3.48, 2.57, 26.43], [6.64, 2.91, 26.14]], "largest_force_eV_per_A": 0.011}, "notes_on_the_results": {"warnings": ["In the slab of YTaO₄, the elements' potentials have shifted from the bulk's by amounts that differ by 0.38 eV, and their mean places its edges."]}, "run_times": ["structure search with the learned potential PET-MAD and D3 (144 atoms): 448 s on 16 vCPUs (AMD EPYC).", "r²SCAN+rVV10 potentials and edges of a bulk crystal in our DFT code, 2 runs (12 atoms): 4 to 13 s each on 16 vCPUs (AMD EPYC).", "HSE06 band edges of a bulk crystal in our DFT code, 2 runs (12 atoms): 9 to 12 s each on 16 vCPUs (AMD EPYC).", "r²SCAN+rVV10 relaxation of a slab in our DFT code, 3 runs (72 to 144 atoms): 93 to 1,019 s each on 16 vCPUs (AMD EPYC).", "r²SCAN+rVV10 single point of a slab in our DFT code, 3 runs (72 to 144 atoms): 28 to 218 s each on 16 vCPUs (AMD EPYC)."]}